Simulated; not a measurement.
{"film": "amorphous In–Ga oxide (In:Ga = 3:1)", "defect": "one added O", "series": "Added O atoms in amorphous In–Ga oxide (In:Ga = 3:1), from site to site", "method": "Plane-wave PAW DFT in our DFT code, at the one k-point (¼, ¼, ¼) and at the film's own fixed lattice. r²SCAN found the structures, with the middle of a smooth cutoff at 330 eV in the searches and then at 540 eV. HSE06, DD-PBE0 and HISS are single points at those structures, at 510 eV. DD-PBE0 has 1/ε∞ = 0.255 of exact exchange, by the film's calculated ε∞, and HISS is a double range-separated hybrid. An even number of electrons was relaxed without spin, and then tested for a lower magnetic state in r²SCAN, but in the hybrids only at a peroxide's saddles with a narrow gap. \"HSE06, relaxed\" is no single point, but has each structure converged again in HSE06. At each charge DFT relaxed starting structures about the site. Where a first round of those gave a form of the wanted sort, with an even number of electrons, a learned potential proposed more. The lowest form of that sort was taken, which needn't be the lowest in the cell. Where hops were searched, it then settled, step by step, into any lower minimum that it reaches with its charge kept, either over less than 0.2 eV or, if that minimum is no hop away, by a way no higher than its lowest hop. The film wasn't annealed about it. At −2 the added O is an oxide ion like the rest, and is taken to be the one that is left over when all O are matched to the perfect film's sites by the least movement. At 0 two O are bonded, as a peroxide. The first starts lay within about 3.5 Å of the chosen O, and were followed wherever they relaxed to. The charge −1, which has one hole within 4.2 Å of the added O, was searched from their forms. A single hole counts as trapped if two atoms have at least 0.45 of its spin in r²SCAN, by Hirshfeld's moments. r²SCAN tends to spread a hole, and to distort the film too little about it. It may find none where a hybrid would, and the hybrids' single points may bind one too weakly. That, or a missed form, would make the correlation energy U too low. So a hole was also relaxed in HSE06 directly, with the metals pushed back from one O near the defect, and the spin set there. It began from r²SCAN's lowest minimum, or from the form with no hole, and r²SCAN's starts may include its result. In \"HSE06, relaxed\", levels and comparisons between sites take the lower of the two forms, unless that hole went over 4.2 Å away. Where it's over 0.1 eV the lower, those comparisons leave out the other methods' values that involve this charge, as a film's means always do. They leave out those values in every method where HSE06's hole didn't stay at the defect, and r²SCAN's lies over 0.2 eV above one that spread or went elsewhere. A hop moves the defect by over 1.5 Å, or changes which anions are bonded to each other. It keeps its charge all the way, and in r²SCAN has a barrier back of at least 0.15 eV. Ways on which the charge leaves for a band weren't aimed at, and don't count. An oxide ion often moves by pushing on the next, so any O within 3 Å of it may make that move. But where the spare's own place moves no more than 1.5 Å, it's called a rearrangement, and isn't ranked among the ion's hops. A peroxide's paths were searched without spin, so a lower one on which its two holes part would be missed. A hop's barrier is r²SCAN's highest saddle over the start, with no zero-point energy or correction for images. Where it has several, those within 0.1 eV of that one were tested too, and some lower ones, as where its prefactor is large. So was every saddle at which a peroxide's bond is over 1.6 Å long, or shared with a third O, as the hybrids raise those. Its rate adds the waiting time over any of them that lengthens the wait by a quarter or more in some method. An untested one may still be the slowest. A rate is along that one way, and counts no time in any minimum but the start. A hop's end may fall further. A single hop may be undone, so these aren't the activation energies of diffusion. Climbing-image nudged elastic bands (NEBs) ran towards the likeliest neighbouring minima. A saddle was sought at each hump, and any that converged was relaxed down both sides, until saddles, or NEBs with no hump, joined the two ends, or a few rounds had run. The lowest hops found are given, with each sort of end in turn. Rates are from harmonic transition-state theory with quantum modes and no thermal expansion, times Skodje and Truhlar's tunnelling factor for a parabolic barrier. A prefactor is one saddle's rate divided by exp(−barrier/kT), so it includes the zero-point energy, which the barrier leaves out. Every method's rate has r²SCAN's prefactor, in which any other mode within 15 cm⁻¹ of zero counts as 15. The modes are the whole cell's, at the lower cutoff. Structures and charges are r²SCAN's. A way that was still unjoined after a few rounds of NEBs was dropped, unless those put it under every joined hop, in which case more were run. In, Ga and Zn count as bonded to O, F or N within 2.65, 2.35 and 2.5 Å, and to Cl within 0.35 more. Two anions are bonded within 2.1 Å, or 2.3 with Cl. A metal's count of O leaves out an added O₂. Its bond to O is broken or made if it passes that length by 0.15 Å on both sides.", "film's_making": "The film is modelled by 8 cubic, periodic and stoichiometric cells of 180 atoms, with no surface and no hydrogen of their own. A learned potential cooled each from a melt, at 10 K/ps from 1,900 to 700 K, at no pressure. r²SCAN relaxed the cells to zero pressure, though a cube keeps a shear stress of about 1 GPa, and aged them: it put a vacancy (neutral, and +2) or a proton at each O, or a hydride beside each metal atom, relaxed, undid that and relaxed again, and kept any form that was over 0.04 eV lower with no O–O or metal–metal bond. A wider search can still find lower ones. A sputtered or ALD film isn't made so, and its structure may differ.", "known_errors": "At 14 sites of seven such defects in two compositions, r²SCAN's search was repeated with about twice the starts and paths. Two, of F and Cl in an O's place, found lower starts and hadn't ended. Of the others' 14 lowest barriers, eight stayed within 0.05 eV, and six fell, by 3 to 23%, so a lower hop is often missed. Converged again in cells four times as large, in r²SCAN at the lower cutoff, 13 barriers moved by 0.06 eV (root mean square; 4% of their mean), and one of them by about 20%. Another, which moves 26 atoms, didn't converge there. At the same structures, 94 r²SCAN barriers, none of them O₂'s, differed in VASP by 0.05 eV (root mean square; 4% of their mean), and the oxide ion's by 9%. Against the RPA at the same structures, 131 barriers of F, Cl, N₂ and the oxide ion differed by 8% in r²SCAN, 4% in HSE06, 5% in DD-PBE0 and 14% in HISS (root mean squares, over their mean of 1.3 eV). But 31 of a peroxide were on average 5% under the RPA's in r²SCAN, and 28% over it in HSE06, 33% in DD-PBE0 and 55% in HISS. These defects' prefactors weren't tested, and nor was the harmonic approximation.", "lab_check": "We know of no measured barrier or rate that is surely this defect's, so these values are unchecked.", "cell": {"atoms": "In54 Ga18 O108", "side_Å": 13.27, "film's_density_g/cm³": 6.51}, "site": "cell 1, site 102, an O that was chosen at random, apart from its cell's others", "charges": [{"charge": "−2", "start": {"it_is": "an oxide ion", "its_anions": [{"atom": "O", "its_metals_(and_how_many_O_each_has)": "In at 2.06 Å (6 O), In at 2.06 Å (6 O), In at 2.25 Å (6 O), In at 2.34 Å (6 O)", "Bader_charge_e": -1.3}]}, "other_charges'_lowest_forms,_with_electrons_at_the_conduction_edge": {"0": {"away_Å": 2.2, "over_this_start,_with_that_move_but_no_barrier_eV": {"r²SCAN": 1.05, "HSE06": 1.15, "DD-PBE0": 1.81, "HISS": 2.0, "HSE06, relaxed": 1.19}}, "−1": {"away_Å": 0.2, "over_this_start,_with_that_move_but_no_barrier_eV": {"r²SCAN": 0.8, "HSE06": 0.82, "DD-PBE0": 1.14, "HISS": 0.99, "HSE06, relaxed": 0.83}}}, "search": "43 relaxations at neighbouring places, 47 NEBs and 43 saddles, some of which may be the same", "hops": [{"hop": "the spare oxide ion moves on", "the_spare's_place_moves,_whichever_O_takes_it,_by_Å": 3.49, "saddles_on_the_way": 6, "film's_change": {"furthest_move": "O by 1.78 Å", "move_over_0.5_Å": "28 O, 7 In and 3 Ga", "bonds_broken": "18 In–O and 2 Ga–O", "bonds_made": "15 In–O and 1 Ga–O"}, "saddle": {"its_unstable_mode_moves_most": "O", "moving_O's_metals": "In at 2.00 Å (5 O), In at 2.16 Å (6 O), In at 2.24 Å (7 O), In at 2.65 Å (7 O)", "atoms_within_3.5_Å_of_the_moving_O_xyz": "O 0.00 0.00 0.00; In -0.56 0.41 1.87; In 1.64 -0.25 -1.38; In -1.36 -0.65 -1.66; O 0.00 0.82 -2.42; In -0.07 2.45 -0.99; O 0.28 -1.93 -1.97; O -2.76 0.24 -0.39; O 2.06 1.77 -0.78; O -0.92 2.55 1.24; O 2.63 -1.58 0.00; O 1.11 1.37 2.77; O -2.25 -0.78 2.27; O 0.44 -1.37 2.99", "imaginary_wavenumber_cm⁻¹": 87}, "end": {"it_is": "an oxide ion", "its_anions": [{"atom": "O", "its_metals_(and_how_many_O_each_has)": "In at 2.14 Å (6 O), In at 2.21 Å (6 O), In at 2.30 Å (6 O), In at 2.39 Å (6 O)", "Bader_charge_e": -1.28}]}, "end_over_the_start_eV": {"r²SCAN": 0.79, "HSE06": 0.77, "DD-PBE0": 0.77, "HISS": 0.83, "HSE06, relaxed": 0.75}, "barrier_eV": {"r²SCAN": 1.15, "HSE06": 1.07, "DD-PBE0": 1.07, "HISS": 1.05, "HSE06, relaxed": 1.06}, "barrier's_range_across_methods": {"eV": 0.1, "percent_of_their_mean": 9}, "zero-point_change_eV": 0.02, "rates": {"100 °C": {"prefactor_THz": 0.73, "log10_of_the_rate_per_second": {"r²SCAN": -3.6, "HSE06": -2.6, "DD-PBE0": -2.6, "HISS": -2.3, "HSE06, relaxed": -2.5}, "range_in_decades": 1.4}, "250 °C": {"prefactor_THz": 0.82, "log10_of_the_rate_per_second": {"r²SCAN": 0.9, "HSE06": 1.6, "DD-PBE0": 1.6, "HISS": 1.8, "HSE06, relaxed": 1.7}, "range_in_decades": 1.0}, "400 °C": {"prefactor_THz": 0.86, "log10_of_the_rate_per_second": {"r²SCAN": 3.3, "HSE06": 3.9, "DD-PBE0": 3.9, "HISS": 4.1, "HSE06, relaxed": 4.0}, "range_in_decades": 0.7}}, "notes": ["Much of the cell rearranges on the way, so its barrier and prefactor may depend strongly on the cell's size."]}, {"hop": "the spare oxide ion moves on", "the_spare's_place_moves,_whichever_O_takes_it,_by_Å": 3.23, "saddles_on_the_way": 8, "film's_change": {"furthest_move": "O by 1.61 Å", "move_over_0.5_Å": "25 O, 8 In and 4 Ga", "bonds_broken": "19 In–O and 2 Ga–O", "bonds_made": "18 In–O and 1 Ga–O"}, "saddle": {"its_unstable_mode_moves_most": "O", "moving_O's_metals": "In at 2.07 Å (5 O), In at 2.10 Å (6 O)", "atoms_within_3.5_Å_of_the_moving_O_xyz": "O 0.00 0.00 0.00; In -0.12 1.45 -1.48; In -1.59 -0.95 1.00; In 0.59 1.06 2.56; In 1.51 -1.16 -2.16; O 1.70 -0.66 2.23; O -0.80 -2.84 0.05; O -1.56 0.97 2.35; O -2.92 0.68 -0.11; Ga 2.61 -1.38 0.71; O 1.35 2.67 -0.60; O 2.96 -0.22 -0.78; O 1.07 0.68 -2.98; O -1.36 2.97 -0.78; O 2.03 -2.61 -0.73; O -0.69 -1.80 2.84", "imaginary_wavenumber_cm⁻¹": 93}, "end": {"it_is": "an oxide ion", "its_anions": [{"atom": "O", "its_metals_(and_how_many_O_each_has)": "In at 2.03 Å (5 O), In at 2.13 Å (6 O), In at 2.21 Å (6 O)", "Bader_charge_e": -1.27}]}, "end_over_the_start_eV": {"r²SCAN": 0.92, "HSE06": 0.93, "DD-PBE0": 0.93, "HISS": 0.96, "HSE06, relaxed": 0.87}, "barrier_eV": {"r²SCAN": 1.18, "HSE06": 1.14, "DD-PBE0": 1.14, "HISS": 1.18, "HSE06, relaxed": 1.13}, "barrier's_range_across_methods": {"eV": 0.06, "percent_of_their_mean": 5}, "zero-point_change_eV": 0.01, "rates": {"100 °C": {"prefactor_THz": 5.0, "log10_of_the_rate_per_second": {"r²SCAN": -3.2, "HSE06": -2.7, "DD-PBE0": -2.7, "HISS": -3.3, "HSE06, relaxed": -2.5}, "range_in_decades": 0.8}, "250 °C": {"prefactor_THz": 5.8, "log10_of_the_rate_per_second": {"r²SCAN": 1.4, "HSE06": 1.8, "DD-PBE0": 1.7, "HISS": 1.4, "HSE06, relaxed": 1.9}, "range_in_decades": 0.5}, "400 °C": {"prefactor_THz": 6.1, "log10_of_the_rate_per_second": {"r²SCAN": 3.9, "HSE06": 4.2, "DD-PBE0": 4.2, "HISS": 3.9, "HSE06, relaxed": 4.3}, "range_in_decades": 0.4}}, "notes": ["Much of the cell rearranges on the way, so its barrier and prefactor may depend strongly on the cell's size."]}], "barriers_of_the_other_hops_that_were_found,_in_r²SCAN_at_the_lower_cutoff_eV": [1.25, 1.27, 1.69, 1.85, 2.29, 2.31], "notes": ["While its hops were searched, it settled 0.30 eV under the first search's lowest form, in r²SCAN, and they start from there.", "r²SCAN's search also met a minimum 0.32 eV under the start, with the defect 4.2 Å away and 31 of the atoms moved by over 0.5 Å. That may be a gain of the film's own.", "In r²SCAN, HSE06, HISS and relaxed HSE06, another charge's lowest form lies under the top of every hop that was found, so it may sooner change its charge. Doing so in place may take more."]}, {"charge": "0", "start": {"it_is": "a peroxide ion", "bonds": ["O–O at 1.464 Å"], "its_anions": [{"atom": "O", "its_metals_(and_how_many_O_each_has)": "Ga at 2.07 Å (6 O), In at 2.25 Å (6 O), In at 2.61 Å (6 O)", "Bader_charge_e": -0.73}, {"atom": "O", "its_metals_(and_how_many_O_each_has)": "In at 2.05 Å (6 O), In at 2.19 Å (6 O)", "Bader_charge_e": -0.68}]}, "other_charges'_lowest_forms,_with_electrons_at_the_conduction_edge": {"−1": {"away_Å": 2.2, "over_this_start,_with_that_move_but_no_barrier_eV": {"r²SCAN": -0.25, "HSE06": -0.33, "DD-PBE0": -0.67, "HISS": -1.02, "HSE06, relaxed": -0.36}}, "−2": {"away_Å": 2.2, "over_this_start,_with_that_move_but_no_barrier_eV": {"r²SCAN": -1.05, "HSE06": -1.15, "DD-PBE0": -1.81, "HISS": -2.0, "HSE06, relaxed": -1.19}}}, "search": "36 relaxations at neighbouring places, 19 NEBs and 21 saddles, some of which may be the same", "hops": [{"hop": "the O–O bond passes to another pair of O", "saddles_on_the_way": 4, "film's_change": {"furthest_move": "O by 2.08 Å", "move_over_0.5_Å": "4 O, 1 In and 1 Ga", "bonds_broken": "4 In–O and 2 Ga–O", "bonds_made": "4 In–O and 1 Ga–O"}, "saddle": {"its_unstable_mode_moves_most": "O", "bonds": ["O–O at 1.902 Å", "O–O at 1.938 Å"], "its_anions": [{"atom": "O", "its_metals_(and_how_many_O_each_has)": "In at 2.04 Å (5 O), In at 2.10 Å (6 O), In at 2.63 Å (7 O)", "Bader_charge_e": -1.0}, {"atom": "O", "its_metals_(and_how_many_O_each_has)": "Ga at 2.01 Å (6 O), In at 2.12 Å (6 O), In at 2.64 Å (7 O)", "Bader_charge_e": -1.01}, {"atom": "O", "its_metals_(and_how_many_O_each_has)": "In at 2.16 Å (7 O), In at 2.23 Å (6 O), In at 2.30 Å (6 O)", "Bader_charge_e": -0.72}], "moving_O's_metals": "In at 2.16 Å (7 O), In at 2.23 Å (6 O), In at 2.30 Å (6 O)", "atoms_within_3.5_Å_of_the_moving_O_xyz": "O 0.00 0.00 0.00; O 1.32 -1.29 0.46; O -0.80 1.76 -0.10; In 0.73 0.86 1.85; In 0.94 1.54 -1.30; In -1.89 -1.08 -0.76; O 1.50 -0.29 -2.33; O -0.50 -0.62 2.70; In 0.12 -2.51 1.58; O 2.48 1.45 0.77; O -0.68 -2.31 -2.03; O -3.12 0.12 0.68; O -1.87 -2.45 0.84; O -2.67 0.56 -1.86; Ga -2.81 1.78 -0.23; In 2.69 -1.79 -1.05", "imaginary_wavenumber_cm⁻¹": 279}, "end": {"it_is": "a peroxide ion", "bonds": ["O–O at 1.479 Å"], "its_anions": [{"atom": "O", "its_metals_(and_how_many_O_each_has)": "In at 2.08 Å (5 O), In at 2.14 Å (6 O)", "Bader_charge_e": -0.73}, {"atom": "O", "its_metals_(and_how_many_O_each_has)": "In at 2.26 Å (6 O), In at 2.33 Å (6 O), In at 2.34 Å (6 O)", "Bader_charge_e": -0.7}]}, "end_over_the_start_eV": {"r²SCAN": 0.24, "HSE06": 0.38, "DD-PBE0": 0.39, "HISS": 0.55, "HSE06, relaxed": 0.39}, "barrier_eV": {"r²SCAN": 0.81, "HSE06": 1.36, "DD-PBE0": 1.39, "HISS": 1.87, "HSE06, relaxed": 1.37}, "barrier's_range_across_methods": {"eV": 1.06, "percent_of_their_mean": 78}, "zero-point_change_eV": -0.09, "rates": {"100 °C": {"prefactor_THz": 160.0, "log10_of_the_rate_per_second": {"r²SCAN": 3.2, "HSE06": -4.2, "DD-PBE0": -4.6, "HISS": -11.1, "HSE06, relaxed": -4.4}, "range_in_decades": 14.3}, "250 °C": {"prefactor_THz": 110.0, "log10_of_the_rate_per_second": {"r²SCAN": 6.2, "HSE06": 0.9, "DD-PBE0": 0.6, "HISS": -4.0, "HSE06, relaxed": 0.8}, "range_in_decades": 10.2}, "400 °C": {"prefactor_THz": 88.0, "log10_of_the_rate_per_second": {"r²SCAN": 7.9, "HSE06": 3.8, "DD-PBE0": 3.5, "HISS": -0.1, "HSE06, relaxed": 3.7}, "range_in_decades": 7.9}}}], "barriers_of_the_other_hops_that_were_found,_in_r²SCAN_at_the_lower_cutoff_eV": [1.14, 1.21, 1.32, 1.34, 1.4, 1.6], "notes": ["In r²SCAN, HSE06, DD-PBE0, HISS and relaxed HSE06, another charge's lowest form lies under the top of every hop that was found, so it may sooner change its charge in a film that has free electrons. Doing so in place may take more."]}], "note_on_the_runs": "A run of rough relaxations has up to four, with the time of all and the steps of the longest.", "run_times": ["rough r²SCAN relaxations of a search, in our DFT code, 21 runs (181 atoms): 420 to 2,511 s each on 4 vCPUs (AMD EPYC, Intel Xeon).", "rough r²SCAN bands, with their saddles and descents, in our DFT code, 66 runs (181 atoms): 178 to 5,186 s each on 4 vCPUs (AMD EPYC, AMD EPYC 9755, Intel Xeon).", "r²SCAN saddle search and single point, in our DFT code, 3 runs (181 atoms): 309 to 723 s each on 8 vCPUs (AMD EPYC, AMD EPYC 9755, Intel Xeon).", "single points in HSE06, DD-PBE0, HISS, with the search for lower states, in our DFT code, 6 runs (181 atoms): 40 to 53 s each on one H100.", "HSE06 saddle search and single point, in our DFT code, 3 runs (181 atoms): 31 to 33 s each on one H100.", "r²SCAN relaxation and single point, in our DFT code, 3 runs (181 atoms): 229 to 493 s each on 8 vCPUs (AMD EPYC, AMD EPYC 9755, Intel Xeon).", "HSE06 relaxation and single point, in our DFT code, 3 runs (181 atoms): 22 s each on one H100.", "the whole cell's rough r²SCAN force constants, by finite differences, in our DFT code, 9 runs (181 atoms): 203 to 216 s each on one H100.", "single points in r²SCAN, HSE06, DD-PBE0, HISS, with the search for lower states, in our DFT code, 5 runs (181 atoms): 42 to 49 s each on one H100."]}